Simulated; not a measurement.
{"series": "Adsorption of the compounds MF6 on hydroxylated monoclinic HfO₂(-111), with 2.3 terminal OH and 2.3 bridging OH per nm²", "what_changes": "the central atom M", "about": "These values are gathered from the members' own records, and the series may have further members that aren't given here. A pair of members is compared in the methods that have both. The methods disagree on it if two put it in opposite orders, each by more than any stated margin, and it's otherwise too close to tell if one is within that margin. Signs are counted likewise. A percentage is null where the mean size is within the margin. Agreement between methods doesn't show that they're right.", "quantities": [{"quantity": "adsorption energy, in eV", "methods_and_checks": ["Plane-wave PAW DFT, with one adsorbate in a periodic slab's cell. A learned potential proposed the poses, r²SCAN+rVV10 relaxed the best, and the other functionals took its lowest structure, which they relaxed again on metals and left as it was elsewhere, so another form may be lower in them. Each value is for the lowest structure found in which the adsorbate stays whole, counted from the clean slab and the free adsorbate, and is negative for binding. A member that reacted in every start, or in effect in its lowest structure, is missing. Reactions weren't searched for and no barrier was calculated, so a member with no remark on a lower product may be only metastable too. Members can also differ in their cell, as each one's coverage shows, and unlike surfaces in their slab's thickness and in how fully they're ended."], "members": [{"member": "SF6", "note": "0.8 per nm²; F bonded to the surface's Hf at 2.59 Å; its class is unchecked against measurements", "r²SCAN+rVV10": -0.45, "rev-vdW-DF2": -0.29, "RPBE-D3": -0.23, "HSE06-D3": -0.4, "ωB97M-V": -0.44}, {"member": "MoF6", "note": "0.8 per nm²; Mo bonded to the surface's O at 1.95 Å, hydrogen-bonded, with 1 Mo–F bond much stretched; its class is unchecked against measurements; its own record has a doubt", "r²SCAN+rVV10": -2.8, "rev-vdW-DF2": -2.04, "RPBE-D3": -1.39, "HSE06-D3": -2.52, "ωB97M-V": -2.71}, {"member": "WF6", "note": "0.8 per nm²; W bonded to the surface's O at 1.95 Å, hydrogen-bonded; its class is unchecked against measurements", "r²SCAN+rVV10": -2.74, "rev-vdW-DF2": -1.97, "RPBE-D3": -1.28, "HSE06-D3": -2.52, "ωB97M-V": -2.71}], "agreement": {"margin": 0.05, "all methods": {"on_each_member's_sign": {"agree": 3, "disagree": 0}, "on_each_pair's_order": {"agree": 2, "disagree": 0, "too_close_to_tell": 1}}, "rev-vdW-DF2 against r²SCAN+rVV10": {"on_each_member's_sign": {"agree": 3, "disagree": 0}, "on_each_pair's_order": {"agree": 3, "disagree": 0}, "mean_difference": 0.563, "mean_absolute_difference_as_percent_of_the_mean_size": 28.2, "mean_absolute_difference_in_changes_between_members_as_percent_of_their_mean_size": 26.0}, "RPBE-D3 against r²SCAN+rVV10": {"on_each_member's_sign": {"agree": 3, "disagree": 0}, "on_each_pair's_order": {"agree": 3, "disagree": 0}, "mean_difference": 1.03, "mean_absolute_difference_as_percent_of_the_mean_size": 51.6, "mean_absolute_difference_in_changes_between_members_as_percent_of_their_mean_size": 52.8}, "HSE06-D3 against r²SCAN+rVV10": {"on_each_member's_sign": {"agree": 3, "disagree": 0}, "on_each_pair's_order": {"agree": 2, "disagree": 0, "too_close_to_tell": 1}, "mean_difference": 0.183, "mean_absolute_difference_as_percent_of_the_mean_size": 9.2, "mean_absolute_difference_in_changes_between_members_as_percent_of_their_mean_size": 9.8}, "ωB97M-V against r²SCAN+rVV10": {"on_each_member's_sign": {"agree": 3, "disagree": 0}, "on_each_pair's_order": {"agree": 2, "disagree": 0, "too_close_to_tell": 1}, "mean_difference": 0.0433, "mean_absolute_difference_as_percent_of_the_mean_size": 2.2, "mean_absolute_difference_in_changes_between_members_as_percent_of_their_mean_size": 3.4}}}]}